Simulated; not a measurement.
{"property": "nucleation of a metal on a surface: a small cluster, flat against heaped", "metal": "Zn", "atoms": 2, "substrate": "monolayer WS₂", "series": ["Zn clusters on monolayer WS₂, by the number of atoms", "Clusters of 2 atoms on monolayer WS₂, by the metal", "Clusters of 2 Zn atoms, by the substrate"], "slab": "It's one free-standing layer. Its cell has 48 atoms.", "method": "Plane-wave PAW DFT, with a dipole correction, a 2×2 k-mesh and 0.03 eV of Gaussian smearing, from which the energies are extrapolated to none. r²SCAN+rVV10 (cutoff 450 eV) chose the structures. PBEsol (420 eV) and rev-vdW-DF2 (420 eV) relaxed those again wherever they give a value, with no wider search. Each of these has its own lattice constant. HSE06+D3(BJ) (420 eV) gives single points on r²SCAN+rVV10's structures. In the DFT code each final energy had a search for lower electronic states with collinear spins, which doesn't try every magnetic order. There is no spin–orbit, zero-point or thermal term, and no vibrations were calculated. The free atom is in each method's lowest state, which needn't be the real atom's.", "search": "The learned potentials PET-MAD-S v1.6.0 and PET-OMat-S v1.0.0 (with D3) and a third one relaxed 350 random, grown and altered starts, and any that split or came within 4.3 Å of its periodic image was dropped. r²SCAN+rVV10 at 450 eV on a 1×1 k-mesh shifted off Γ began to relax 9 of their low structures, and went on with 5, of which 3 had the full settings. A potential also chose some of the relaxations' steps, but every structure here ends on DFT's own forces (at most 0.06 eV/Å, or 0.08 in the other relaxed methods).", "definitions": "A cluster is heaped if an atom sits on top of others, or stands over 1.2 Å above one and clearly further from the slab, so an upright one counts. Any other is called flat, and can be tilted, puckered or even three-dimensional. Either may be a saddle. One under which a bond of the slab has parted counts apart, as reacted. Reactions, alloying and defects weren't searched for. But for their difference, the energies are of the lower of flat and heaped, and a positive binding is a gain.", "known_errors": "This method missed our own marks against measurements. In r²SCAN+rVV10, dimers' binding on metals had a median error of 47% (0.09 eV; always guessing the measured median gives 34%), too strong in 6 of 14, with the right sign in 10 of 11 changes over 0.1 eV. Lone atoms' binding, nearly all on metals, had a median error of 26% (0.53 eV; always guessing the measured median gives 15%), too strong in 21 of 26, with the right sign in 48 of 62 changes over 0.1 eV. Whether the flat cluster of six is the lower gave the observed wetting in 50 of 59 pairs, and wrongly said 'wets' in 9 and 'does not wet' in 0, while guessing that metals alone are wetted gets 50. No nitride, silica or passivated face was among these. A search of twice the effort from another seed, on 25 random pairs of this sort, ended over 0.1 eV lower for 8 of 129 structures and as much higher for 1 (by at most 1.2 eV, or 11% of that one's binding against free atoms). It found 6 forms that the first hadn't, and missed 3. With a denser mesh (and a metal one layer thicker) or a wider sheet, the binding per atom of 12 clusters of four against free atoms moved by at most 0.09 eV (2%). Heaped less flat moved by at most 0.11 eV (10% of its mean size), but for one case whose new search missed the lowest heap, by 2.0 eV.", "doubts": ["Some of these results are doubtful; see the notes after them."], "energies_eV": {"binding per atom, against lone adatoms": {"r²SCAN+rVV10": 0.1, "PBEsol": 0.13, "rev-vdW-DF2": 0.04, "HSE06+D3(BJ)": -0.05}, "binding of the last atom, against a lone adatom": {"r²SCAN+rVV10": 0.2, "PBEsol": 0.25, "rev-vdW-DF2": 0.08, "HSE06+D3(BJ)": -0.09}, "energy per atom over the bulk metal": {"r²SCAN+rVV10": 1.42, "PBEsol": 1.34, "rev-vdW-DF2": 0.92}, "binding per atom, against free atoms": {"r²SCAN+rVV10": 0.27, "PBEsol": 0.24, "rev-vdW-DF2": 0.19, "HSE06+D3(BJ)": 0.35}}, "agreement_on_the_sign": {"binding per atom, against lone adatoms": "the methods disagree"}, "forms_not_found": {"heaped": "Of the heaped structures that r²SCAN+rVV10 followed, 2 became flat."}, "structures_in_r²SCAN+rVV10": {"surface_cell_ang": [[12.68, 0.0], [6.34, 10.98]], "flat": {"shape": "a line", "raised_atoms": 0, "distances_between_neighbours_ang": [2.73], "each_atom's_nearest_in_the_slab_ang": ["S 3.16, S 3.17, S 3.38", "S 3.16, S 3.17, S 3.38"], "heights_over_the_clean_slab's_highest_atom_but_H_ang": [2.66, 2.66], "largest_move_of_a_slab_atom_but_H_ang": 0.01, "bader_charge_e": 0.19, "atoms'_Hirshfeld_moments_muB": [0.0, 0.0], "moment_of_the_cell_muB": 0.0, "highest_filled_and_lowest_empty_level_on_the_mesh_from_the_vacuum_eV": [-5.15, -3.71], "binding_within_the_cluster_lifted_off_and_frozen_eV": 0.06, "binding_of_that_frozen_cluster_to_the_slab_eV": 0.48, "distance_to_its_periodic_image_ang": 10.0, "atoms_from_its_middle_ang": ["Zn 0.68 -1.18 0.00", "Zn -0.68 1.18 0.00"], "nearest_slab_atoms_ang": ["S 0.68 2.22 -2.66", "S 2.26 -0.52 -2.66", "S -0.91 -0.53 -2.66", "S -2.49 2.22 -2.66", "S 0.68 -3.27 -2.66"]}}, "states_in_HSE06+D3(BJ)": {"flat": {"moment_of_the_cell_muB": 0.0, "highest_filled_and_lowest_empty_level_on_the_mesh_from_the_vacuum_eV": [-5.13, -3.45]}, "clean slab": {"band_edges_from_the_vacuum_on_a_3x3_mesh_through_Gamma_eV": [-6.12, -3.79]}}, "lone_adatom": {"binding_against_the_free_atom_eV": {"r²SCAN+rVV10": 0.17, "PBEsol": 0.12, "rev-vdW-DF2": 0.15, "HSE06+D3(BJ)": 0.39}, "in_r²SCAN+rVV10": {"each_atom's_nearest_in_the_slab_ang": ["S 3.51"], "heights_over_the_clean_slab's_highest_atom_but_H_ang": [2.99], "largest_move_of_a_slab_atom_but_H_ang": 0.0, "bader_charge_e": 0.05, "atoms'_Hirshfeld_moments_muB": [0.0], "moment_of_the_cell_muB": 0.0, "highest_filled_and_lowest_empty_level_on_the_mesh_from_the_vacuum_eV": [-5.83, -3.73]}}, "free_atom's_unpaired_electrons": {"r²SCAN+rVV10": 0.0, "PBEsol": 0.0, "rev-vdW-DF2": 0.0, "HSE06+D3(BJ)": 0.0}, "bulk_metal_cohesive_energy_eV": {"r²SCAN+rVV10": 1.69, "PBEsol": 1.58, "rev-vdW-DF2": 1.1}, "clean_slab_in_r²SCAN+rVV10": {"band_edges_from_the_vacuum_on_a_3x3_mesh_through_Gamma_eV": [-5.95, -3.98]}, "notes_on_the_results": {"doubts": ["The program questioned the state or energy of the flat cluster in HSE06+D3(BJ) (dispersion_reference_change)."]}, "run_times": ["relaxations with a learned potential, and not DFT, 5 runs (49 to 50 atoms): 1 to 3 s each on one shared H100.", "search for a cluster's structures on the learned potential PET-MAD-S v1.6.0, 2 runs (49 to 50 atoms): 92 to 170 s each on 8 vCPUs (AMD EPYC).", "search for a cluster's structures on the learned potential PET-OMat-S v1.0.0, 2 runs (49 to 50 atoms): 46 to 157 s each on 8 vCPUs (AMD EPYC, Intel Xeon).", "r²SCAN+rVV10 points of a first look at a cluster, in the DFT code, 5 runs (49 to 50 atoms): 18 to 93 s each on 8 vCPUs (AMD EPYC, AMD EPYC 9755, Intel Xeon).", "r²SCAN+rVV10 points of a first look at a cluster (first steps chosen on PET-MAD-S v1.6.0, corrected to them), in the DFT code, 4 runs (49 to 50 atoms): 32 to 118 s each on 8 vCPUs (AMD EPYC, Intel Xeon).", "r²SCAN+rVV10 points of a first look at a cluster (first steps chosen on PET-OMat-S v1.0.0, corrected to them), in the DFT code, 5 runs (49 to 50 atoms): 22 to 86 s each on 8 vCPUs (AMD EPYC, AMD EPYC 9755).", "r²SCAN+rVV10 points that relax a cluster, in the DFT code, 3 runs (50 atoms): 36 to 114 s each on 8 vCPUs (AMD EPYC, Intel Xeon).", "r²SCAN+rVV10 points that relax a cluster (first steps chosen on PET-MAD-S v1.6.0, corrected to them), in the DFT code, 2 runs (49 to 50 atoms): 29 to 88 s each on 8 vCPUs (AMD EPYC, Intel Xeon).", "r²SCAN+rVV10 points that relax a cluster, with the search for lower states, in the DFT code, 4 runs (49 to 50 atoms): 285 to 358 s each on 16 vCPUs (AMD EPYC, Intel Xeon).", "r²SCAN+rVV10 points that relax a cluster, with the search for lower states (first steps chosen on PET-OMat-S v1.0.0, corrected to them), in the DFT code (50 atoms): 514 s on 16 vCPUs (Intel Xeon).", "PBEsol points that relax a cluster, with the search for lower states, in the DFT code, 2 runs (49 to 50 atoms): 43 to 57 s each on 16 vCPUs (AMD EPYC).", "rev-vdW-DF2 points that relax a cluster, with the search for lower states, in the DFT code, 2 runs (49 to 50 atoms): 145 to 160 s each on 16 vCPUs (AMD EPYC, Intel Xeon).", "HSE06+D3(BJ) single point of a cluster on its slab, with the search for lower states, in the DFT code, 2 runs (49 to 50 atoms): 292 to 504 s each on 32 vCPUs (AMD EPYC).", "r²SCAN+rVV10 single points of a cluster lifted off its slab, with the search for lower states, in the DFT code (2 atoms): 58 s on 8 vCPUs (Intel Xeon).", "r²SCAN+rVV10 scan of a sheet's lattice constant in the DFT code (3 atoms): 13 s on 8 vCPUs (AMD EPYC).", "r²SCAN+rVV10 relaxation of a clean slab (48 atoms): 75 s on 16 vCPUs (AMD EPYC).", "test of whether clusters break a slab's bonds, on the learned potential PET-MAD-S v1.6.0 (52 atoms): 83 s on 4 vCPUs (AMD EPYC).", "test of whether clusters break a slab's bonds, on the learned potential PET-OMat-S v1.0.0 (52 atoms): 47 s on 4 vCPUs (Intel Xeon).", "drawing of a cluster's random starts, 14 runs (49 to 54 atoms): 2 to 4 s each on 4 vCPUs (AMD EPYC, Intel Xeon).", "PBEsol scan of a sheet's lattice constant in the DFT code (3 atoms): 12 s on 8 vCPUs (AMD EPYC).", "PBEsol relaxation of a clean slab, 2 runs (48 atoms): 8 to 68 s each on 16 vCPUs (AMD EPYC).", "rev-vdW-DF2 scan of a sheet's lattice constant in the DFT code (3 atoms): 23 s on 8 vCPUs (AMD EPYC).", "rev-vdW-DF2 relaxation of a clean slab, 2 runs (48 atoms): 11 to 86 s each on 16 vCPUs (AMD EPYC, Intel Xeon).", "r²SCAN+rVV10 single point of a clean slab, with the search for lower states, in the DFT code (48 atoms): 66 s on 16 vCPUs (AMD EPYC).", "r²SCAN+rVV10 states of a free atom in the DFT code (1 atoms): 23 s on 8 vCPUs (AMD EPYC).", "r²SCAN+rVV10 relaxation of a bulk metal in the DFT code (2 atoms): 10 s on 8 vCPUs (AMD EPYC).", "r²SCAN+rVV10 single point of a clean slab, for its band edges, in the DFT code (48 atoms): 8 s on one H200.", "PBEsol single point of a clean slab, with the search for lower states, in the DFT code (48 atoms): 32 s on 16 vCPUs (AMD EPYC).", "PBEsol states of a free atom in the DFT code (1 atoms): 11 s on 8 vCPUs (AMD EPYC).", "PBEsol relaxation of a bulk metal in the DFT code (2 atoms): 8 s on 8 vCPUs (AMD EPYC).", "rev-vdW-DF2 single point of a clean slab, with the search for lower states, in the DFT code (48 atoms): 40 s on 16 vCPUs (AMD EPYC).", "rev-vdW-DF2 states of a free atom in the DFT code (1 atoms): 14 s on 8 vCPUs (AMD EPYC).", "rev-vdW-DF2 relaxation of a bulk metal in the DFT code (2 atoms): 12 s on 8 vCPUs (AMD EPYC).", "HSE06+D3(BJ) single point of a clean slab, with the search for lower states, in the DFT code (48 atoms): 23 s on one H200.", "HSE06+D3(BJ) states of a free atom in the DFT code (1 atoms): 31 s on 8 vCPUs (AMD EPYC 9755).", "HSE06+D3(BJ) single point of a clean slab, for its band edges, in the DFT code (48 atoms): 8 s on one H200."]}